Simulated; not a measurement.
{"formula": "Pt3V2Se8", "space_group": "Pbam", "property": "elastic stiffness", "method": {"name": "r²SCAN, from the stresses under strains of about 1% with the atoms relaxed, at 0 K", "program": "dft", "known_error": "In our tests of r²SCAN on semiconductors and insulators without moments, the bulk modulus was typically 6% from the measured one (167 crystals), and the shear modulus 4%, mostly too high (57). The strained cells have tetrahedra with Blöchl's correction."}, "notes": ["The constants are the independent ones, in Voigt's notation, with x along a and y in the plane of a and b.", "The first three moduli are a polycrystal's, as Hill's means of Reuss's and Voigt's bounds, and they give the sound speeds and the Debye temperature. The hydrostatic bulk modulus is a single crystal's, in the limit of zero pressure. The minimum conductivity is Cahill's estimate of what vibrations alone would carry in the same solid fully disordered, at high temperature, and isn't the crystal's.", "An elastically stable crystal can still have unstable vibrations.", "The values leave out spin–orbit coupling."], "caution": "Some of these results are doubtful; see the notes after them.", "structure": {"cell": {"a": 10.767, "b": 14.961, "c": 3.55}, "sites": [["Pt", "2a", 0, 0, 0], ["Pt", "4g", 0.135, 0.276, 0], ["V", "4h", 0.2056, 0.8726, 0.5], ["Se", "4g", 0.0408, 0.8407, 0], ["Se", "4g", 0.2262, 0.994, 0], ["Se", "4h", 0.0652, 0.3777, 0.5], ["Se", "4h", 0.2376, 0.709, 0.5]], "relaxed_in": "r²SCAN", "starting_structure": "a guess, made by putting other elements into another crystal's structure, and relaxing or resizing it with learned potentials"}, "values": {"bulk_modulus_GPa": 34.3, "shear_modulus_GPa": 18.0, "young_modulus_GPa": 46.0, "poisson_ratio": 0.28, "elastically_stable": true, "elastic_constants_GPa": {"C11": 43.9, "C12": 19.0, "C13": 14.1, "C22": 61.0, "C23": 17.4, "C33": 125, "C44": 5.1, "C55": 15.0, "C66": 34.6}, "density_g_per_cm3": 7.66, "hydrostatic_bulk_modulus_GPa": 31.8, "bulk_modulus_bounds_GPa": [31.8, 36.8], "shear_modulus_bounds_GPa": [13.1, 22.9], "universal_anisotropy_index": 3.9, "bulk_over_shear_modulus": 1.9, "young_moduli_along_x_y_z_GPa": [37.4, 51.7, 118], "linear_compressibilities_along_x_y_z_per_TPa": [17.0, 9.74, 4.72], "longitudinal_sound_speed_km_per_s": 2.76, "transverse_sound_speed_km_per_s": 1.53, "mean_sound_speed_km_per_s": 1.71, "debye_temperature_K": 181, "minimum_lattice_thermal_conductivity_W_per_m_K": 0.41}, "ground_state": {"method": "r²SCAN", "program": "dft", "energy_above_hull_meV_per_atom": 56, "magnetic_order": "none"}, "notes_on_the_results": {"notes": ["The crystal is so anisotropic that its polycrystal's shear modulus, and what follows from that, is only a rough guide.", "The remaining notes are on the crystal's structure and ground state.", "In r²SCAN, a gap as narrow as this crystal's is often half the real one, or less."]}, "run_times": {"this_property": ["r²SCAN relaxation in a fixed cell for the elastic constants, 7 runs (26 atoms, 408 k-points): from 66 s to 3.0 min (both of those: 6 steps) on 16 vCPUs, summing to 15 min.", "r²SCAN single point for the elastic constants (26 atoms, 408 k-points): 70 s on 16 vCPUs (Intel Xeon).", "Together these used 4.3 vCPU-hours."]}}